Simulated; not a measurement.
{"property": "nucleation of a metal on a surface: a small cluster, flat against heaped", "metal": "Ta", "atoms": 4, "substrate": "α-cristobalite SiO₂(101) with 4.9 F per nm²", "series": ["Ta clusters on α-cristobalite SiO₂(101) with 4.9 F per nm², by the number of atoms", "Clusters of 4 atoms on α-cristobalite SiO₂(101) with 4.9 F per nm², by the metal", "Clusters of 4 Ta atoms, by the substrate"], "slab": "The slab was cut from the bulk crystal, with two sheets of tetrahedra. Its lowest layers are held at the bulk's places, and their cut bonds are capped with H. Its top was annealed with the learned potential PET-MAD-S 1.6, and r²SCAN+rVV10 then chose among several forms. Its cell has 104 atoms.", "method": "Plane-wave PAW DFT, with a dipole correction, a 2×2 k-mesh and 0.03 eV of Gaussian smearing, from which the energies are extrapolated to none. r²SCAN+rVV10 (cutoff 570 eV) chose the structures. PBEsol (510 eV) and rev-vdW-DF2 (510 eV) relaxed those again wherever they give a value, with no wider search. All are on r²SCAN+rVV10's lattice. HSE06+D3(BJ) (510 eV) gives single points on r²SCAN+rVV10's structures. In the DFT code each final energy had a search for lower electronic states with collinear spins, which doesn't try every magnetic order. There is no spin–orbit, zero-point or thermal term, and no vibrations were calculated. The free atom is in each method's lowest state, which needn't be the real atom's.", "search": "The learned potentials PET-MAD-S v1.6.0 and PET-OMat-S v1.0.0 (with D3) and a third one relaxed 470 random, grown and altered starts, and any that split or came within 4.3 Å of its periodic image was dropped. r²SCAN+rVV10 at 450 eV on a 1×1 k-mesh shifted off Γ began to relax 19 of their low structures, and went on with 9, of which 5 had the full settings. A potential also chose some of the relaxations' steps, but every structure here ends on DFT's own forces (at most 0.06 eV/Å, or 0.08 in the other relaxed methods).", "definitions": "A cluster is heaped if an atom sits on top of others, or stands over 1.2 Å above one and clearly further from the slab, so an upright one counts. Any other is called flat, and can be tilted, puckered or even three-dimensional. Either may be a saddle. One under which a bond of the slab has parted counts apart, as reacted. Reactions, alloying and defects weren't searched for. But for their difference, the energies are of the lower of flat and heaped, and a positive binding is a gain.", "known_errors": "This method missed our own marks against measurements. In r²SCAN+rVV10, dimers' binding on metals had a median error of 47% (0.09 eV; always guessing the measured median gives 34%), too strong in 6 of 14, with the right sign in 10 of 11 changes over 0.1 eV. Lone atoms' binding, nearly all on metals, had a median error of 26% (0.53 eV; always guessing the measured median gives 15%), too strong in 21 of 26, with the right sign in 48 of 62 changes over 0.1 eV. Whether the flat cluster of six is the lower gave the observed wetting in 50 of 59 pairs, and wrongly said 'wets' in 9 and 'does not wet' in 0, while guessing that metals alone are wetted gets 50. No nitride, silica or passivated face was among these. A search of twice the effort from another seed, on 25 random pairs of this sort, ended over 0.1 eV lower for 8 of 129 structures and as much higher for 1 (by at most 1.2 eV, or 11% of that one's binding against free atoms). It found 6 forms that the first hadn't, and missed 3. With a denser mesh (and a metal one layer thicker) or a wider sheet, the binding per atom of 12 clusters of four against free atoms moved by at most 0.09 eV (2%). Heaped less flat moved by at most 0.11 eV (10% of its mean size), but for one case whose new search missed the lowest heap, by 2.0 eV.", "doubts": ["Some of these results are doubtful; see the notes after them."], "energies_eV": {"heaped less flat, for the whole cluster (positive if flat is lower)": {"r²SCAN+rVV10": -0.83, "PBEsol": -1.03, "rev-vdW-DF2": -1.06, "HSE06+D3(BJ)": -1.05}, "binding per atom, against lone adatoms": {"r²SCAN+rVV10": 4.29, "PBEsol": 5.14, "rev-vdW-DF2": 4.57, "HSE06+D3(BJ)": 3.89}, "binding of the last atom, against a lone adatom": {"r²SCAN+rVV10": 5.98, "PBEsol": 6.96, "rev-vdW-DF2": 6.51}, "energy per atom over the bulk metal": {"r²SCAN+rVV10": 3.79, "PBEsol": 3.7, "rev-vdW-DF2": 3.5}, "binding per atom, against free atoms": {"r²SCAN+rVV10": 4.51, "PBEsol": 5.24, "rev-vdW-DF2": 4.75, "HSE06+D3(BJ)": 4.27}, "binding against two clusters, of 2 and 2 atoms": {"r²SCAN+rVV10": 6.07, "PBEsol": 6.97, "rev-vdW-DF2": 6.54, "HSE06+D3(BJ)": 6.1}}, "agreement_on_the_sign": {"heaped less flat, for the whole cluster (positive if flat is lower)": "all 4 methods agree", "binding per atom, against lone adatoms": "all 4 methods agree"}, "reacted_over_the_lowest_intact_in_r²SCAN+rVV10_eV": -2.1, "structures_in_r²SCAN+rVV10": {"surface_cell_ang": [[12.86, 0.0], [-2.05, 12.69]], "flat": {"shape": "planar", "raised_atoms": 0, "distances_between_neighbours_ang": [2.34, 2.45, 2.46, 2.49, 2.76], "each_atom's_nearest_in_the_slab_ang": ["F 2.47, O 2.78", "O 2.22", "F 2.13", "F 2.39"], "heights_over_the_clean_slab's_highest_atom_but_H_ang": [0.88, 0.83, 1.14, 1.58], "largest_move_of_a_slab_atom_but_H_ang": 1.6, "bader_charge_e": 1.22, "atoms'_Hirshfeld_moments_muB": [0.2, -0.3, -0.3, 0.4], "moment_of_the_cell_muB": 0.0, "highest_filled_and_lowest_empty_level_on_the_mesh_from_the_vacuum_eV": [-4.23, -3.28], "binding_within_the_cluster_lifted_off_and_frozen_eV": 14.6, "binding_of_that_frozen_cluster_to_the_slab_eV": 2.63, "distance_to_its_periodic_image_ang": 9.5, "atoms_from_its_middle_ang": ["Ta 1.25 -0.51 -0.23", "Ta 0.63 1.90 -0.28", "Ta -1.33 0.45 0.03", "Ta -0.55 -1.84 0.47"], "nearest_slab_atoms_ang": ["F -2.27 0.36 -1.87", "O 0.63 2.48 -2.42", "F -1.13 -3.19 -1.42", "F 2.94 -2.09 -1.09", "Si -0.83 1.45 -2.35", "O 1.81 -0.77 -2.94", "Si 3.13 -1.63 -2.61"]}, "heaped": {"shape": "three-dimensional", "raised_atoms": 1, "distances_between_neighbours_ang": [2.52, 2.53, 2.54, 2.56, 2.6, 2.61], "each_atom's_nearest_in_the_slab_ang": ["F 2.20", "F 2.58", "Si 4.45", "O 2.22"], "heights_over_the_clean_slab's_highest_atom_but_H_ang": [0.92, 1.44, 3.09, 0.84], "largest_move_of_a_slab_atom_but_H_ang": 1.62, "bader_charge_e": 1.25, "atoms'_Hirshfeld_moments_muB": [0.0, -0.1, 0.4, -0.2], "moment_of_the_cell_muB": 0.0, "highest_filled_and_lowest_empty_level_on_the_mesh_from_the_vacuum_eV": [-3.7, -2.73], "binding_within_the_cluster_lifted_off_and_frozen_eV": 15.95, "binding_of_that_frozen_cluster_to_the_slab_eV": 2.11, "distance_to_its_periodic_image_ang": 10.4, "atoms_from_its_middle_ang": ["Ta -1.22 -0.76 -0.65", "Ta 1.27 -0.85 -0.14", "Ta -0.31 0.23 1.52", "Ta 0.26 1.38 -0.73"], "nearest_slab_atoms_ang": ["F -2.62 -0.47 -2.33", "O 0.15 1.88 -2.89", "F 2.37 -2.73 -1.54", "Si -1.28 0.75 -2.79", "F -1.44 -3.50 -1.98"]}, "reacted": {"shape": "three-dimensional", "distances_between_neighbours_ang": [2.47, 2.48, 2.57, 2.6, 2.85, 2.86], "each_atom's_nearest_in_the_slab_ang": ["F 2.35, O 2.42", "F 1.89, F 2.04", "F 3.48", "F 2.09"], "heights_over_the_clean_slab's_highest_atom_but_H_ang": [-0.07, 0.64, 2.23, 1.2], "slab_bonds_parted": {"F–Si": 2}, "largest_move_of_a_slab_atom_but_H_ang": 2.79, "bader_charge_e": 2.54, "atoms'_Hirshfeld_moments_muB": [0.8, 0.2, 0.4, 0.3], "moment_of_the_cell_muB": 2.0, "highest_filled_and_lowest_empty_level_on_the_mesh_from_the_vacuum_eV": [-4.04, -3.33], "distance_to_its_periodic_image_ang": 10.1, "atoms_from_its_middle_ang": ["Ta 0.57 -1.01 -1.07", "Ta -1.52 0.81 -0.36", "Ta -0.31 -0.80 1.23", "Ta 1.26 1.00 0.20"], "nearest_slab_atoms_ang": ["F -3.34 0.68 0.16", "F -0.26 2.39 -0.15", "F 1.87 -2.89 -1.63", "O -0.77 -1.72 -2.94", "Si 2.06 1.21 -2.24", "Si -1.67 -0.28 -2.72", "O 2.21 -0.04 -3.37", "F -1.98 4.07 -0.97"]}}, "states_in_HSE06+D3(BJ)": {"flat": {"moment_of_the_cell_muB": 0.0, "highest_filled_and_lowest_empty_level_on_the_mesh_from_the_vacuum_eV": [-4.27, -2.94]}, "heaped": {"moment_of_the_cell_muB": 0.0, "highest_filled_and_lowest_empty_level_on_the_mesh_from_the_vacuum_eV": [-3.87, -2.43]}, "clean slab": {"band_edges_from_the_vacuum_on_a_2x2_mesh_through_Gamma_eV": [-10.29, -2.06]}, "D3's_part_of_heaped_less_flat_which_can_jump_with_coordination_eV": 0.18}, "lone_adatom": {"binding_against_the_free_atom_eV": {"r²SCAN+rVV10": 0.23, "PBEsol": 0.1, "rev-vdW-DF2": 0.18, "HSE06+D3(BJ)": 0.39}, "in_r²SCAN+rVV10": {"each_atom's_nearest_in_the_slab_ang": ["F 3.10, O 3.45"], "heights_over_the_clean_slab's_highest_atom_but_H_ang": [1.34], "largest_move_of_a_slab_atom_but_H_ang": 0.04, "bader_charge_e": 0.11, "atoms'_Hirshfeld_moments_muB": [2.9], "moment_of_the_cell_muB": 3.0, "highest_filled_and_lowest_empty_level_on_the_mesh_from_the_vacuum_eV": [-4.72, -3.5]}}, "free_atom's_unpaired_electrons": {"r²SCAN+rVV10": 3.0, "PBEsol": 3.0, "rev-vdW-DF2": 3.0, "HSE06+D3(BJ)": 3.0}, "bulk_metal_cohesive_energy_eV": {"r²SCAN+rVV10": 8.3, "PBEsol": 8.93, "rev-vdW-DF2": 8.26}, "clean_slab_in_r²SCAN+rVV10": {"band_edges_from_the_vacuum_on_a_2x2_mesh_through_Gamma_eV": [-9.39, -2.32]}, "other_runs": "Those of the lone adatom, the clean slab and the other references are in this pair's record of two atoms, and each smaller cluster's in its own.", "notes_on_the_results": {"doubts": ["With 1, 2, 3 and 4 Ta a reacted structure lies lower in r²SCAN+rVV10, so the intact ones that the energies use are only metastable."]}, "run_times": ["relaxations with a learned potential, and not DFT, 5 runs (108 atoms): 1 to 31 s each on one shared H100.", "search for a cluster's structures on the learned potential PET-MAD-S v1.6.0 (108 atoms): 603 s on 8 vCPUs (AMD EPYC).", "search for a cluster's structures on the learned potential PET-OMat-S v1.0.0 (108 atoms): 737 s on 8 vCPUs (AMD EPYC).", "r²SCAN+rVV10 points of a first look at a cluster, in the DFT code, 9 runs (108 atoms): 239 to 2,535 s each on 8 vCPUs (AMD EPYC, Intel Xeon).", "r²SCAN+rVV10 points of a first look at a cluster (first steps chosen on PET-MAD-S v1.6.0, corrected to them), in the DFT code, 4 runs (108 atoms): 254 to 1,153 s each on 8 vCPUs (AMD EPYC, Intel Xeon).", "r²SCAN+rVV10 points of a first look at a cluster (first steps chosen on PET-OMat-S v1.0.0, corrected to them), in the DFT code, 6 runs (108 atoms): 330 to 1,581 s each on 8 vCPUs (AMD EPYC, AMD EPYC 9755, Intel Xeon).", "r²SCAN+rVV10 points that relax a cluster, in the DFT code, 6 runs (108 atoms): 317 to 2,659 s each on 8 vCPUs (AMD EPYC, AMD EPYC 9755, Intel Xeon).", "r²SCAN+rVV10 points that relax a cluster (first steps chosen on PET-OMat-S v1.0.0, corrected to them), in the DFT code (108 atoms): 765 s on 8 vCPUs (AMD EPYC).", "r²SCAN+rVV10 points that relax a cluster (first steps chosen on PET-MAD-S v1.6.0, corrected to them), in the DFT code, 2 runs (108 atoms): 286 to 530 s each on 8 vCPUs (AMD EPYC, Intel Xeon).", "r²SCAN+rVV10 points that relax a cluster, with the search for lower states, in the DFT code, 3 runs (108 atoms): 673 to 1,237 s each on 16 vCPUs (AMD EPYC, Intel Xeon 6975P-C).", "r²SCAN+rVV10 points that relax a cluster, with the search for lower states (first steps chosen on PET-MAD-S v1.6.0, corrected to them), in the DFT code, 2 runs (108 atoms): 407 to 896 s each on 16 vCPUs (AMD EPYC, Intel Xeon).", "PBEsol points that relax a cluster, with the search for lower states, in the DFT code, 2 runs (108 atoms): 371 to 971 s each on 16 vCPUs (AMD EPYC, AMD EPYC 9755).", "rev-vdW-DF2 points that relax a cluster, with the search for lower states, in the DFT code, 2 runs (108 atoms): 842 to 911 s each on 16 vCPUs (AMD EPYC, Intel Xeon).", "HSE06+D3(BJ) single point of a cluster on its slab, with the search for lower states, in the DFT code, 2 runs (108 atoms): 1,472 to 7,270 s each on 32 vCPUs (AMD EPYC, AMD EPYC 9755).", "r²SCAN+rVV10 single points of a cluster lifted off its slab, with the search for lower states, in the DFT code, 2 runs (4 atoms): 123 to 327 s each on 8 vCPUs (AMD EPYC, AMD EPYC 9755)."]}